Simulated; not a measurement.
{"subject": "Segregation of H to the Σ5 (310)[001] symmetric tilt boundary of Mo (bcc)", "series": ["Guests at the Σ5 (310)[001] symmetric tilt boundary of Mo (bcc), in which the guest changes", "H at the grain boundaries of Mo (bcc), in which the boundary changes", "H at the Σ5 (310)[001] symmetric tilt boundary of bcc metals, in which the host changes"], "method": "Plane-wave PAW r²SCAN, at a cutoff of 510 eV, with no spin–orbit coupling, zero-point energy or entropy. The periodic cell has 130 sites and one guest for every 0.78 nm² of the boundary, 9.3 Å from its images. Its size is fixed, and its second boundary, whose atoms are held, is 13.2 Å away. The learned potential PET-MAD proposed forms at the boundary from 56 starts. r²SCAN relaxed 7 of those forms, mostly the likeliest to be lowest. The perfect crystal, in a cell of 128 sites, was searched likewise. The starts had the guest both on sites and in holes, and an atom that it replaces goes to the perfect crystal. A guest beside a vacancy wasn't tried, and a large one may lie lower there. Relaxations ran to 0.015 eV/Å, looser than the program's default, on 5 k-points with a Gaussian smearing of 0.25 eV. Each energy is a single point on 26 k-points, at a smearing of 0.15 eV, with a search for lower electronic states, extrapolated to no smearing. In those the program solves a few k-points and interpolates to the rest, which isn't its default, and the search's trials take a coarser mesh. The other cells' meshes are about as dense. The other methods are such single points on r²SCAN's lowest structures, scaled to their own volume of Mo: PBEsol (480 eV, lengths × 0.9932) and RPBE (480 eV, lengths × 1.008). Neighbours are an element's atoms up to 1.25 times as far as its nearest. A segregation energy is a form's energy less that of the guest's lowest form in the perfect crystal, so a negative one means that the boundary binds it. Whether the guest would dissolve or precipitate isn't tested.", "known_errors": "In our tests on 14 cases in metals, twice the area moved the lowest segregation energy by 0.04 eV on average (6% of the mean size, and at most 0.20 eV), and the change in the work of separation by 0.05 eV on average (5% of the mean size, and at most 0.39 eV). Harder searches on other potentials found a form over 0.05 eV lower, in the bulk or at the boundary, in none of 40 random cases, and on the faces in 1 of 40.", "lab_check": "This sort missed its lab check, of segregation energies in metals. Differences between guests' enthalpies in one metal were off by 0.43 eV, or 139% of their measured size. The median of three of our higher-energy boundaries stood for a polycrystal. Ours is the lowest site's energy at 0 K, while a measurement is made hot, and averages over many sites.", "clean_boundary": {"method": "r²SCAN", "crystal": "bcc", "sigma": 5, "disorientation_deg": 36.87, "energy_J_m2": 1.835, "excess_volume_A": 0.24, "work_of_separation_J_m2": 4.91, "roomiest_hole_radius_A": 2.19, "roomiest_hole_radius_in_the_bulk_A": 1.76, "repeat_in_coincidence_cells": 1, "found_by": "A search of 1,734 trials on interatomic potentials, ranked by the learned PET-MAD, varied the grains' slide, the boundary's number of atoms and its repeat, at the crystal's composition. r²SCAN relaxed the lowest candidates, and this is the lowest of those that ended soundly, or the simplest that ties with it."}, "in_the_perfect_crystal": [{"form": "interstitial", "r²SCAN": {"nearest_site_of_the_clean_cell_A": 1.76, "guest_to_neighbours_A": {"Mo": [1.83, 1.83, 1.83, 1.83]}, "guest_Voronoi_volume_A3": 8.8, "largest_move_of_the_host_A": 0.07, "guest_Bader_charge_e": -0.56}}], "at_the_boundary": [{"form": "interstitial, on the plane", "such_places_per_nm2": 6.37, "r²SCAN": {"nearest_site_of_the_clean_cell_A": 1.99, "guest_to_neighbours_A": {"Mo": [2.0, 2.01, 2.09, 2.27, 2.34, 2.46]}, "guest_Voronoi_volume_A3": 10.3, "largest_move_of_the_host_A": 0.04, "guest_Bader_charge_e": -0.45, "segregation_energy_eV": -0.77}}, {"form": "interstitial, 0.4 Å from the plane", "such_places_per_nm2": 12.74, "r²SCAN": {"nearest_site_of_the_clean_cell_A": 1.91, "guest_to_neighbours_A": {"Mo": [1.98, 2.02, 2.09, 2.12, 2.19]}, "guest_Voronoi_volume_A3": 10.2, "largest_move_of_the_host_A": 0.07, "guest_Bader_charge_e": -0.45, "segregation_energy_eV": -0.74}}, {"form": "interstitial, 1.2 Å from the plane", "such_places_per_nm2": 12.74, "r²SCAN": {"nearest_site_of_the_clean_cell_A": 1.7, "guest_to_neighbours_A": {"Mo": [1.83, 1.87, 1.88, 1.92]}, "guest_Voronoi_volume_A3": 10.4, "largest_move_of_the_host_A": 0.14, "guest_Bader_charge_e": -0.56, "segregation_energy_eV": -0.49}}, {"form": "interstitial, 0.4 Å from the plane", "such_places_per_nm2": 12.74, "r²SCAN": {"nearest_site_of_the_clean_cell_A": 1.71, "guest_to_neighbours_A": {"Mo": [1.86, 1.88, 1.9, 1.9]}, "guest_Voronoi_volume_A3": 10.2, "largest_move_of_the_host_A": 0.17, "guest_Bader_charge_e": -0.52, "segregation_energy_eV": -0.49}}, {"form": "interstitial, 0.8 Å from the plane", "such_places_per_nm2": 12.74, "r²SCAN": {"nearest_site_of_the_clean_cell_A": 1.73, "guest_to_neighbours_A": {"Mo": [1.87, 1.87, 1.89, 1.97]}, "guest_Voronoi_volume_A3": 10.0, "largest_move_of_the_host_A": 0.14, "guest_Bader_charge_e": -0.52, "segregation_energy_eV": -0.45}}, {"form": "interstitial, on the plane", "such_places_per_nm2": 6.37, "r²SCAN": {"nearest_site_of_the_clean_cell_A": 1.71, "guest_to_neighbours_A": {"Mo": [1.87, 1.87, 1.9, 1.91]}, "guest_Voronoi_volume_A3": 9.7, "largest_move_of_the_host_A": 0.17, "guest_Bader_charge_e": -0.53, "segregation_energy_eV": -0.39}}], "lowest_form": {"segregation_energy_eV": {"r²SCAN": -0.77, "PBEsol": -0.85, "RPBE": -0.74}, "agreement": "The methods agree on the sign. In r²SCAN, PBEsol and RPBE the boundary binds the guest. They span 0.11 eV, or 13% of the largest."}, "cohesion": {"method": "The cell is parted at the weakest cut that was found for the clean boundary (others may be as weak) by 13 Å of vacuum, with a dipole correction, and relaxed. The change in the work of separation is the guest's energy on the faces less that in its lowest form at the boundary (Rice and Wang's measure), so a positive one strengthens it and a negative one embrittles it. This is ideal brittle parting, with no plasticity, and it matters only as far as the guest gathers there. r²SCAN relaxed 3 of the potential's forms on the faces.", "lab_check": "This sort passed its lab check, of the sign of a guest's effect on cohesion in metals. Most of those measurements are loose, and the size of the change is unchecked.", "with_the_guest_in_its_lowest_form_on_or_just_under_either_face": {"form": "added, 0.9 Å beyond the outermost plane of a face", "r²SCAN": {"guest_to_neighbours_A": {"Mo": [2.0, 2.0, 2.01]}, "largest_move_of_the_host_A": 0.07, "guest_Bader_charge_e": -0.51, "change_in_work_function_eV": 0.03, "segregation_energy_eV": -1.38}, "change_in_work_of_separation_eV_per_guest": {"r²SCAN": -0.61, "PBEsol": -0.47, "RPBE": -0.57}, "at_this_coverage": {"r²SCAN": {"J_m2": -0.12, "percent_of_the_clean_work": -2.5}}, "agreement": "The methods agree on the sign. In r²SCAN, PBEsol and RPBE it lowers the work of separation of the boundary. They span 0.14 eV, or 23% of the largest."}, "with_the_guest_left_where_that_cut_finds_it": "the same form"}, "structure": {"about": "The lowest form at the boundary, relaxed in r²SCAN, in Å, from the guest outwards. The boundary is normal to z.", "cell": [[7.877, 4.982, 0.0], [-7.877, 4.982, 0.0], [0.0, 0.0, 26.391]], "atoms": "H 0.00 0.00 0.00; Mo 1.57 -1.23 0.09; Mo -1.59 -1.23 0.11; Mo -0.31 -0.30 -2.05; Mo 0.29 -0.29 2.23; Mo 1.16 1.71 -1.11; Mo -1.19 1.71 1.31; Mo -2.00 1.71 -1.10; Mo 1.97 1.71 1.29; Mo -0.42 -3.28 -1.10; Mo 2.84 -0.30 -2.03; Mo 0.40 -3.28 1.30; Mo -2.86 -0.30 2.22; Mo -0.01 3.75 0.09; Mo 1.24 -2.27 -3.02; Mo -3.47 -0.30 -2.02; Mo -0.34 2.71 -3.02; Mo 3.45 -0.29 2.21; Mo -1.26 -2.27 3.21; Mo 0.32 2.72 3.21; Mo -1.92 -2.27 -3.02; Mo 1.25 0.71 -4.03; Mo 1.89 -2.27 3.21; Mo -1.27 0.71 4.22; Mo -1.91 0.71 -4.03; Mo 1.89 0.71 4.22; Mo 4.30 1.70 -1.10; Mo -4.33 1.70 1.29; Mo 4.71 -1.24 0.09; Mo -4.73 -1.24 0.10; Mo 2.81 2.71 -3.02; Mo -2.83 2.72 3.21; Mo -0.33 -1.28 -5.01; Mo -3.49 2.71 -3.02; Mo 0.31 -1.27 5.20; Mo 3.46 2.72 3.21; Mo -5.14 1.69 -1.10; Mo 5.12 1.69 1.30; Mo -0.33 -4.28 -4.02; Mo 2.82 -1.28 -5.01; Mo 4.40 0.71 -4.03; Mo 0.31 -4.27 4.22; Mo -2.84 -1.28 5.20; Mo -4.42 0.71 4.22; Mo -3.48 -1.28 -5.01; Mo -0.34 1.71 -6.00; Mo 5.98 -0.29 -2.02; Mo 1.24 3.70 -5.01; Mo 3.46 -1.27 5.20; Mo -6.00 -0.29 2.21; Mo 0.31 1.72 6.19; Mo -5.06 0.70 -4.02; Mo -1.26 3.71 5.20; Mo -1.91 3.70 -5.01; Mo 5.04 0.71 4.22; Mo 1.89 3.71 5.20; Mo 2.82 1.71 -6.00; Mo -6.62 -0.30 -2.02; Mo 1.24 -3.27 -6.00; Mo 6.60 -0.29 2.21; Mo -2.84 1.72 6.19; Mo -1.91 -3.27 -6.00; Mo -1.26 -3.27 6.19; Mo 1.24 -0.29 -7.01; Mo -3.49 1.71 -6.00; Mo 1.89 -3.27 6.19; Mo -1.91 -0.29 -7.01; Mo 3.46 1.72 6.19; Mo -1.26 -0.28 7.20; Mo 1.89 -0.28 7.20; Mo 4.39 -0.29 -7.01; Mo -0.34 -2.28 -8.00; Mo -0.34 4.70 -7.01; Mo -4.41 -0.28 7.20; Mo 0.31 -2.27 8.19; Mo 1.24 2.71 -8.00; Mo 0.31 4.70 7.20; Mo -5.06 -0.29 -7.01; Mo -1.91 2.71 -8.00; Mo -1.26 2.71 8.19; Mo 2.81 -2.28 -8.00; Mo 5.04 -0.28 7.20; Mo 1.89 2.71 8.19; Mo -2.84 -2.27 8.19; Mo -3.49 -2.28 -8.00; Mo -0.34 0.72 -8.99; Mo 3.47 -2.27 8.19; Mo 0.31 0.72 9.18; Mo 2.81 0.72 -8.99; Mo -2.84 0.72 9.18; Mo -3.49 0.72 -8.99; Mo 3.47 0.72 9.18; Mo 1.23 -1.29 -9.99; Mo -1.92 -1.29 -9.99; Mo -1.25 -1.29 10.18; Mo 1.90 -1.29 10.18; Mo -0.35 3.69 -9.99; Mo 5.96 0.72 -8.99; Mo 0.32 3.70 10.18; Mo -5.99 0.72 9.18; Mo 4.38 -1.29 -9.99; Mo -4.40 -1.29 10.18; Mo 1.25 1.72 -10.99; Mo -6.64 0.72 -8.98; Mo -5.07 -1.29 -9.99; Mo -1.90 1.72 -10.99; Mo 6.62 0.72 9.18; Mo -1.27 1.72 11.18; Mo 5.05 -1.29 10.18; Mo -0.33 -3.26 -10.99; Mo 1.88 1.72 11.18; Mo 0.30 -3.26 11.18; Mo -0.43 -0.27 -11.91; Mo 4.40 1.72 -10.99; Mo 0.41 -0.27 12.10; Mo -4.42 1.72 11.18; Mo 2.72 -0.27 -11.91; Mo -5.06 1.72 -10.99; Mo 5.03 1.72 11.18; Mo -2.74 -0.27 12.10; Mo -3.59 -0.27 -11.91; Mo 3.56 -0.27 12.10; Mo 5.87 -0.27 -11.91; Mo -0.01 2.67 -13.10; Mo 1.56 -2.31 -13.10; Mo -1.59 -2.31 -13.10; Mo -5.89 -0.27 12.10; Mo -6.74 -0.27 -11.91; Mo 3.14 2.67 -13.10; Mo -3.16 2.67 -13.10; Mo 6.71 -0.27 12.10"}, "run_times": ["relaxations with the learned potential PET-MAD, which propose the guest's sites, 3 runs (128 to 130 atoms): 63 to 132 s each on 16 vCPUs (AMD EPYC, Intel Xeon).", "r²SCAN relaxation, 12 runs (128 to 131 atoms): 151 to 463 s each on 8 vCPUs (AMD EPYC).", "r²SCAN single point, with a search for lower electronic states, in the DFT code, 9 runs (128 to 131 atoms): 35 to 76 s each on one H200.", "PBEsol stresses of the perfect crystal, for its lattice, in the DFT code (1 atoms): 5 s on 16 vCPUs (AMD EPYC).", "PBEsol single point, with a search for lower electronic states, in the DFT code, 5 runs (129 to 131 atoms): 26 to 35 s each on one H200.", "PBEsol single point, with a search for lower electronic states, in the DFT code (128 atoms): 269 s on 16 vCPUs (AMD EPYC).", "RPBE stresses of the perfect crystal, for its lattice, in the DFT code (1 atoms): 4 s on 16 vCPUs (AMD EPYC).", "RPBE single point, with a search for lower electronic states, in the DFT code, 4 runs (129 to 131 atoms): 21 to 45 s each on one H200.", "RPBE single point, with a search for lower electronic states, in the DFT code (128 atoms): 164 s on 16 vCPUs (AMD EPYC).", "r²SCAN single point, with a search for lower electronic states, in the DFT code, 2 runs (131 atoms): 50 to 51 s each on one H100.", "RPBE single point, with a search for lower electronic states, in the DFT code (131 atoms): 29 s on one H100.", "r²SCAN relaxation, in which at least one calculation stopped for want of memory: 163 s on 8 vCPUs (AMD EPYC).", "r²SCAN relaxation, 5 runs (130 to 131 atoms): 16 to 24 s each on one H200."]}